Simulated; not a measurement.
{"material": "F-43m BP(110) on R-3m KPrTe₂(10-14)", "family": "junctions of semiconductors and insulators", "design": {"substrate": "KPrTe2", "film": "BP", "fit": 1}, "method": "One abrupt interface between two stoichiometric slabs in vacuum, at 0 K, with the film strained to the substrate. Indices are on the axes of each space group's standard setting. Each crystal was relaxed beforehand in r²SCAN+rVV10 in VASP. The learned potential PET-MAD ranked its faces and endings, and with D3 chose the arrangement, and but for magnetic metals and some other magnets set the film's thinning and inner displacements and each slab's far face, which DFT holds as they are. r²SCAN+rVV10 in our DFT code (PAW, 480 eV, dipole correction) relaxed up to 6 Å on each side of the interface, and the same atoms of each slab alone, for up to three pairs of endings. The values are those of the pair with the highest work of separation less the cost of its two cuts, which is the potential's less what the bare slabs gain in DFT. Band edges are those of the unstrained bulk crystals in HSE06, plus any spin–orbit shift from r²SCAN in VASP, lined up by the atoms' potentials in each slab's middle, and followed to the interface along any field there.", "check_against_measurements": {"summary": "The valence offsets were compared with published measurements on 103 pairs, whatever face was measured, and the conduction offsets on 40, many of them derived from measured gaps. They were 0.91 and 0.93 eV off (root mean square). Half of the valence offsets were within 0.38 eV, but 19 missed by over 1 eV, and the worst by 3.9 eV. Sorted afterwards, those with a face that is said to be made neutral by a partly filled plane, or with a warning of a field, did no better than predicting no change, and those with a gap of over 6 eV were about 1.2 eV off. The work and the dipole are unchecked. About a fifth of the library was added after this comparison: most of its magnets, ordered alloys and semimetals, every crystal of over 24 atoms, and those with Pr, Nd or a noble gas.", "properties": {"valence offset": {"bar": "missed, with a mean error in a change of 0.92 eV, against a bar of 0.35 and 1.76 for predicting no change", "least_change_taken_as_resolved": "0.95 eV"}, "conduction offset": {"bar": "missed, with a mean error in a change of 0.70 eV, against a bar of 0.35 and 1.42 for predicting no change", "least_change_taken_as_resolved": "0.95 eV"}}}, "known_limit": "Our DFT code often warns that a k-mesh, which is shifted off Γ, lacks the crystal's symmetry. For 107 bulk crystals with that warning, the HSE06 gaps were within 0.1 eV of VASP's. Its effect on the slabs is untested.", "warnings": ["The 4f electrons of Pr are held in the core, as for a trivalent atom, by pslibrary's PAW files with an added f projector that was set by agreement with VASP.", "In real KPrTe₂, 4f levels can lie inside this gap, which may then be narrower, and neither code has them.", "Nothing tests how far the two crystals would react in time, or whether this interface could be grown. Other faces, endings or oxygen contents can give very different values."], "substrate": {"formula": "KPrTe2", "space_group": "R-3m", "lattice_lengths_A": [4.626, 4.626, 24.361], "face": "(10-14)", "cells_in_the_ending": 1, "outer_planes_before_relaxing": "KPrTe₂, KPrTe₂ at 3.5 Å", "on_the_relaxed_bare_face": "each element's outermost atom lies at a depth of 0.0 Å for Te, 0.1 Å for K and 0.4 Å for Pr", "hse06_gap_eV": 1.6, "r2scan_rvv10_gap_without_spin_orbit_coupling_eV": 1.53, "spin_orbit_coupling_included": true, "bare_ionisation_energy_eV": 4.71, "bare_electron_affinity_eV": 3.11}, "film": {"formula": "BP", "space_group": "F-43m", "lattice_lengths_A": [4.527, 4.527, 4.527], "face": "(110)", "cells_in_the_ending": 1, "outer_planes_before_relaxing": "BP, BP at 1.6 Å", "on_the_relaxed_bare_face": "each element's outermost atom lies at a depth of 0.0 Å for P and 0.5 Å for B", "note": "The lattice lengths are the unstrained crystal's, and the bare levels the strained film's.", "hse06_gap_eV": 1.95, "r2scan_rvv10_gap_without_spin_orbit_coupling_eV": 1.38, "spin_orbit_coupling_included": false, "bare_ionisation_energy_eV": 6.23, "bare_electron_affinity_eV": 4.28}, "fit": "3 cells of BP(110) on 1 of KPrTe₂(10-14), with [001] along [1-210], in 45.0 Å² and 112 atoms; the film is strained by +2.2% and +1.2% in the plane and −0.4% along its normal", "values": {"valence_offset_eV": -0.33, "conduction_offset_eV": 0.02, "work_of_separation_J_per_m2": 0.76, "shortest_distance_across_A": 2.4, "interface_dipole_eV": 1.19, "alignment": "between types I and II, as the two conduction edges are nearly level"}, "standard_errors": {}, "definitions": {"valence_offset_eV": "The film's valence edge less the substrate's.", "conduction_offset_eV": "The film's conduction edge less the substrate's.", "work_of_separation_J_per_m2": "The energy to part the interface into two relaxed slabs, with the film still strained.", "shortest_distance_across_A": "The shortest distance between an atom of the substrate and one of the film.", "interface_dipole_eV": "How far joining raises the film's levels against the substrate's, from where a common vacuum level puts them."}, "search": ["the learned potential PET-MAD, with D3's dispersion, relaxed 32 placings, and has a work of separation of 0.82 J/m² for this one", "KPrTe₂ ends, before relaxing and in one cell of its face, in KPrTe₂, KPrTe₂ at 3.5 Å", "BP ends, before relaxing and in one cell of its face, in BP, BP at 1.6 Å", "the potential has no spin, and was given La in place of Pr"], "other_endings": [], "bonding": "shortest distance across 2.40 Å (B–Te, the film's atom first); contacts within 1.17 times their covalent radii and 0.7 Å of both atoms' shortest: B–Te 2.2 per nm² at 2.40 Å, P–Pr 4.4 per nm² at 2.93–3.29 Å, P–K 2.2 per nm² at 3.09 Å", "structure": {"cell_A": [[4.626, 0.0, 0.0], [0.0, 9.72, 0.0], [0.0, 0.0, 57.6]], "symbols": "Te K Pr Te Te K Pr Te Te K Pr Te Te K Pr Te Te K Pr Te Te K Pr Te Te K Pr Te B P B P B P B P B P B P B P B P B P B P B P B P B P B P B P B P B P B P B P B P B P B P B P B P B P B P B P B P B P B P B P B P B P B P B P B P B P B P B P B P B P B P", "substrate_atoms": 28, "positions_from_the_learned_potential_A": [[2.32, 8.75, 6.78], [0.01, 6.1, 6.94], [0.0, 1.12, 7.18], [2.31, 3.39, 7.1], [4.63, 1.26, 10.31], [2.31, 8.35, 10.32], [2.31, 3.52, 10.33], [4.62, 5.74, 10.47], [2.31, 3.55, 13.59], [0.0, 0.91, 13.72], [0.0, 5.77, 13.72], [2.31, 8.0, 13.86], [4.63, 5.75, 16.94], [2.31, 3.11, 17.07], [2.31, 7.97, 17.07], [0.0, 0.48, 17.21], [2.31, 7.95, 20.28], [0.0, 5.32, 20.42], [0.0, 0.46, 20.42], [2.31, 2.68, 20.55], [4.63, 0.48, 23.61], [2.3, 7.57, 23.9], [2.32, 2.75, 23.77], [4.62, 4.98, 24.09], [2.34, 2.48, 26.91], [4.62, 9.66, 26.98], [0.01, 4.6, 27.44], [2.4, 7.06, 27.8], [3.67, 5.8, 50.36], [2.73, 4.18, 50.82], [1.59, 4.18, 49.14], [0.47, 5.8, 49.12], [3.89, 5.8, 47.52], [2.74, 4.18, 47.53], [1.58, 4.18, 45.93], [0.43, 5.8, 45.93], [3.89, 5.8, 44.34], [2.74, 4.18, 44.34], [1.58, 4.18, 42.75], [0.43, 5.8, 42.75], [3.89, 5.8, 41.15], [2.74, 4.18, 41.15], [1.58, 4.18, 39.56], [0.43, 5.8, 39.56], [3.89, 5.8, 37.96], [2.74, 4.18, 37.96], [1.58, 4.18, 36.37], [0.43, 5.8, 36.37], [3.89, 5.81, 34.79], [2.75, 4.19, 34.79], [1.57, 4.18, 33.21], [0.43, 5.81, 33.2], [3.88, 5.81, 31.63], [2.8, 4.18, 31.63], [1.39, 4.18, 30.38], [0.44, 5.79, 30.06], [3.67, 9.04, 50.36], [2.73, 7.42, 50.82], [1.59, 7.42, 49.14], [0.47, 9.04, 49.12], [3.89, 9.04, 47.52], [2.74, 7.42, 47.53], [1.58, 7.42, 45.93], [0.43, 9.04, 45.93], [3.89, 9.04, 44.34], [2.74, 7.42, 44.34], [1.58, 7.42, 42.75], [0.43, 9.04, 42.75], [3.89, 9.04, 41.15], [2.74, 7.42, 41.15], [1.58, 7.42, 39.56], [0.43, 9.04, 39.56], [3.89, 9.04, 37.96], [2.74, 7.42, 37.96], [1.58, 7.42, 36.37], [0.43, 9.04, 36.37], [3.9, 9.04, 34.78], [2.74, 7.43, 34.77], [1.58, 7.43, 33.16], [0.42, 9.04, 33.18], [3.9, 9.04, 31.57], [2.76, 7.43, 31.54], [1.56, 7.4, 29.98], [0.45, 9.04, 29.97], [3.67, 2.56, 50.36], [2.73, 0.94, 50.82], [1.59, 0.94, 49.14], [0.47, 2.56, 49.12], [3.89, 2.56, 47.52], [2.74, 0.94, 47.53], [1.58, 0.94, 45.93], [0.43, 2.56, 45.93], [3.89, 2.56, 44.34], [2.74, 0.94, 44.34], [1.58, 0.94, 42.75], [0.43, 2.56, 42.75], [3.89, 2.56, 41.15], [2.74, 0.94, 41.15], [1.58, 0.94, 39.56], [0.43, 2.56, 39.56], [3.89, 2.56, 37.96], [2.74, 0.94, 37.96], [1.58, 0.94, 36.37], [0.43, 2.56, 36.37], [3.89, 2.56, 34.78], [2.75, 0.94, 34.78], [1.58, 0.94, 33.19], [0.43, 2.56, 33.2], [3.9, 2.57, 31.61], [2.79, 0.95, 31.58], [1.37, 0.95, 30.31], [0.42, 2.6, 29.95]], "relaxed_positions_A": [[2.32, 8.75, 6.78], [0.01, 6.1, 6.94], [0.0, 1.12, 7.18], [2.31, 3.39, 7.1], [4.63, 1.26, 10.31], [2.31, 8.35, 10.32], [2.31, 3.52, 10.33], [4.62, 5.74, 10.47], [2.31, 3.55, 13.59], [0.0, 0.91, 13.72], [0.0, 5.77, 13.72], [2.31, 8.0, 13.86], [4.63, 5.75, 16.94], [2.31, 3.11, 17.07], [2.31, 7.97, 17.07], [0.0, 0.48, 17.21], [2.31, 7.95, 20.28], [0.0, 5.32, 20.42], [0.0, 0.46, 20.42], [2.31, 2.68, 20.55], [4.61, 0.5, 23.59], [2.29, 7.57, 23.86], [2.29, 2.75, 23.76], [4.6, 4.97, 24.1], [2.29, 2.48, 26.9], [4.56, 9.63, 26.92], [-0.03, 4.58, 27.37], [2.33, 7.0, 27.73], [3.7, 5.78, 50.35], [2.75, 4.16, 50.81], [1.61, 4.16, 49.13], [0.5, 5.78, 49.12], [3.92, 5.78, 47.51], [2.77, 4.16, 47.52], [1.6, 4.16, 45.93], [0.45, 5.78, 45.92], [3.92, 5.78, 44.33], [2.77, 4.16, 44.33], [1.6, 4.16, 42.74], [0.45, 5.78, 42.74], [3.92, 5.78, 41.14], [2.77, 4.16, 41.14], [1.6, 4.16, 39.55], [0.45, 5.78, 39.55], [3.92, 5.78, 37.96], [2.77, 4.16, 37.96], [1.6, 4.16, 36.36], [0.45, 5.78, 36.36], [3.92, 5.79, 34.77], [2.77, 4.17, 34.77], [1.58, 4.17, 33.2], [0.45, 5.8, 33.18], [3.9, 5.79, 31.61], [2.82, 4.16, 31.62], [1.39, 4.15, 30.4], [0.44, 5.76, 30.01], [3.7, 9.02, 50.35], [2.75, 7.4, 50.81], [1.61, 7.4, 49.13], [0.5, 9.02, 49.12], [3.92, 9.02, 47.51], [2.77, 7.4, 47.52], [1.6, 7.4, 45.93], [0.45, 9.02, 45.92], [3.92, 9.02, 44.33], [2.77, 7.4, 44.33], [1.6, 7.4, 42.74], [0.45, 9.02, 42.74], [3.92, 9.02, 41.14], [2.77, 7.4, 41.14], [1.6, 7.4, 39.55], [0.45, 9.02, 39.55], [3.92, 9.02, 37.96], [2.77, 7.4, 37.96], [1.6, 7.4, 36.36], [0.45, 9.02, 36.36], [3.92, 9.02, 34.76], [2.77, 7.41, 34.75], [1.61, 7.41, 33.14], [0.45, 9.02, 33.15], [3.92, 9.02, 31.55], [2.78, 7.4, 31.51], [1.57, 7.37, 29.97], [0.45, 9.02, 29.91], [3.7, 2.54, 50.35], [2.75, 0.92, 50.81], [1.61, 0.92, 49.13], [0.5, 2.54, 49.12], [3.92, 2.54, 47.51], [2.77, 0.92, 47.52], [1.6, 0.92, 45.93], [0.45, 2.54, 45.92], [3.92, 2.54, 44.33], [2.77, 0.92, 44.33], [1.6, 0.92, 42.74], [0.45, 2.54, 42.74], [3.92, 2.54, 41.14], [2.77, 0.92, 41.14], [1.6, 0.92, 39.55], [0.45, 2.54, 39.55], [3.92, 2.54, 37.96], [2.77, 0.92, 37.96], [1.6, 0.92, 36.36], [0.45, 2.54, 36.36], [3.92, 2.54, 34.77], [2.77, 0.92, 34.76], [1.6, 0.92, 33.17], [0.45, 2.54, 33.18], [3.91, 2.55, 31.61], [2.8, 0.92, 31.56], [1.37, 0.92, 30.31], [0.41, 2.57, 29.95]], "largest_force_eV_per_A": 0.03}, "run_times": ["structure search with the learned potential PET-MAD and D3 (112 atoms): 296 s on 16 vCPUs (AMD EPYC).", "r²SCAN+rVV10 potentials and edges of a bulk crystal in our DFT code, 2 runs (2 to 4 atoms): 6 to 7 s each on 16 vCPUs (Intel Xeon).", "HSE06 band edges of a bulk crystal in our DFT code (4 atoms): 36 s on 16 vCPUs (AMD EPYC).", "HSE06 band edges of a bulk crystal in our DFT code (2 atoms): 7 s on 16 vCPUs (Intel Xeon).", "r²SCAN+rVV10 relaxation of a slab in our DFT code, 3 runs (28 to 112 atoms): 56 to 202 s each on 16 vCPUs (AMD EPYC, Intel Xeon).", "r²SCAN+rVV10 single point of a slab in our DFT code, 3 runs (28 to 112 atoms): 23 to 73 s each on 16 vCPUs (AMD EPYC, Intel Xeon)."]}